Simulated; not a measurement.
{"material": "Fd-3m C(100) on I-42m Cu₂ZnGeSe₄(001)", "family": "junctions of semiconductors and insulators", "design": {"substrate": "Cu2ZnGeSe4", "film": "C", "fit": 1}, "method": "One abrupt interface between two stoichiometric slabs in vacuum, at 0 K, with the film strained to the substrate. Indices are on the axes of each space group's standard setting. Each crystal was relaxed beforehand in r²SCAN+rVV10 in VASP. The learned potential PET-MAD ranked its faces and endings, and with D3 chose the arrangement, and but for magnetic metals and some other magnets set the film's thinning and inner displacements and each slab's far face, which DFT holds as they are. r²SCAN+rVV10 in our DFT code (PAW, 480 eV, dipole correction) relaxed up to 6 Å on each side of the interface, and the same atoms of each slab alone, for up to three pairs of endings. The values are those of the pair with the highest work of separation less the cost of its two cuts, which is the potential's less what the bare slabs gain in DFT. A bare slab of diamond, Si, Ge or SiC is then run again, as a single point, from parallel and opposed spins on its atoms that lack a fourth neighbour. If that lowers it by over 0.02 J/m², the joined cell is run from the same start. The bare slab is also started with 2 µB on any atom that has only two neighbours, and relaxed from that. A cell that spin lowers by over 0.005 J/m², and leaves with a force of over 0.3 eV/Å, is relaxed again with it, and each cell's lowest state counts. That is done for the first pair of endings, and for any other that trails it by less than the first's bare slabs gain plus 0.15 J/m², and their ranking then counts each joined cell's gain too. Band edges are those of the unstrained bulk crystals in HSE06, plus any spin–orbit shift, lined up by the atoms' potentials in each slab's middle, and followed to the interface along any field there. The spin–orbit shifts of Cu₂ZnGeSe₄ are HSE06's own, on that build. They're how far the whole zone's edges move, against the mean potential, when the coupling is turned on.", "check_against_measurements": {"summary": "The valence offsets were compared with published measurements on 103 pairs, whatever face was measured, and the conduction offsets on 40, many of them derived from measured gaps. They were 0.91 and 0.93 eV off (root mean square). Half of the valence offsets were within 0.38 eV, but 19 missed by over 1 eV, and the worst by 3.9 eV. Sorted afterwards, those with a face that is said to be made neutral by a partly filled plane, or with a warning of a field, did no better than predicting no change, and those with a gap of over 6 eV were about 1.2 eV off. The work and the dipole are unchecked. About a fifth of the library was added after this comparison: most of its magnets, ordered alloys and semimetals, every crystal of over 24 atoms, and those with Pr, Nd or a noble gas.", "properties": {"valence offset": {"bar": "missed, with a mean error in a change of 0.92 eV, against a bar of 0.35 and 1.76 for predicting no change", "least_change_taken_as_resolved": "0.95 eV"}, "conduction offset": {"bar": "missed, with a mean error in a change of 0.70 eV, against a bar of 0.35 and 1.42 for predicting no change", "least_change_taken_as_resolved": "0.95 eV"}}}, "known_limit": "Our DFT code often warns that a k-mesh, which is shifted off Γ, lacks the crystal's symmetry. For 107 bulk crystals with that warning, the HSE06 gaps were within 0.1 eV of VASP's. Its effect on the slabs is untested.", "warnings": ["Nothing tests how far the two crystals would react in time, or whether this interface could be grown. Other faces, endings or oxygen contents can give very different values."], "caution": "Some of these results are doubtful; see the notes after them.", "substrate": {"formula": "Cu2ZnGeSe4", "space_group": "I-42m", "lattice_lengths_A": [5.562, 5.562, 11.136], "face": "(001)", "cells_in_the_ending": 1, "outer_planes_before_relaxing": "Cu, Se₂ at 1.3 Å, ZnGe at 2.8 Å (the cut goes through a plane of Cu₂, and leaves it partly filled, with Cu)", "on_the_relaxed_bare_face": "each element's outermost atom lies at a depth of 0.0 Å for Cu, 0.2 Å for Se, 1.6 Å for Zn and 1.7 Å for Ge", "hse06_gap_eV": 0.76, "r2scan_rvv10_gap_without_spin_orbit_coupling_eV": 0.11, "spin_orbit_coupling_included": true, "bare_ionisation_energy_eV": 5.14, "bare_electron_affinity_eV": 4.38}, "film": {"formula": "C", "space_group": "Fd-3m", "lattice_lengths_A": [3.559, 3.559, 3.559], "face": "(100)", "cells_in_the_ending": 1, "outer_planes_before_relaxing": "C, C at 0.9 Å, C at 1.8 Å, C at 2.7 Å", "note": "The lattice lengths are the unstrained crystal's, and the bare levels the strained film's.", "hse06_gap_eV": 5.3, "r2scan_rvv10_gap_without_spin_orbit_coupling_eV": 4.34, "spin_orbit_coupling_included": false, "bare_ionisation_energy_eV": 6.41, "bare_electron_affinity_eV": 1.11}, "fit": "5 cells of C(100) on 1 of Cu₂ZnGeSe₄(001), with [031] along [100], in 30.9 Å² and 122 atoms; the film is strained by −1.2% and −1.2% in the plane and +0.3% along its normal", "values": {"valence_offset_eV": -1.01, "conduction_offset_eV": 3.54, "work_of_separation_J_per_m2": null, "shortest_distance_across_A": 1.91, "interface_dipole_eV": 0.26, "alignment": "straddling (type I), with the lower conduction edge in Cu₂ZnGeSe₄ and the higher valence edge in Cu₂ZnGeSe₄"}, "standard_errors": {}, "definitions": {"valence_offset_eV": "The film's valence edge less the substrate's.", "conduction_offset_eV": "The film's conduction edge less the substrate's.", "work_of_separation_J_per_m2": "The energy to part the interface into two relaxed slabs, with the film still strained.", "shortest_distance_across_A": "The shortest distance between an atom of the substrate and one of the film.", "interface_dipole_eV": "How far joining raises the film's levels against the substrate's, from where a common vacuum level puts them."}, "search": ["Cu₂ZnGeSe₄ ends, before relaxing and in one cell of its face, in Cu, Se₂ at 1.3 Å, ZnGe at 2.8 Å (the cut goes through a plane of Cu₂, and leaves it partly filled, with Cu)", "C ends, before relaxing and in one cell of its face, in C, C at 0.9 Å, C at 1.8 Å, C at 2.7 Å", "the far face of C, away from the interface, is capped with hydrogen, which the count of atoms includes"], "other_endings": [], "bonding": "shortest distance across 1.91 Å (C–Cu, the film's atom first); contacts within 1.17 times their covalent radii and 0.7 Å of both atoms' shortest: C–Cu 6.5 per nm² at 1.91–2.06 Å", "structure": {"cell_A": [[5.562, 0.0, 0.0], [0.0, 5.562, 0.0], [0.0, 0.0, 50.4]], "symbols": "Cu Se Se Zn Ge Se Se Cu Cu Se Se Zn Ge Se Se Cu Cu Se Se Zn Ge Se Se Cu Cu Se Se Zn Ge Se Se Cu C C C C C C C C C C C C C C C C H H C C C C C C C C C C C C C C C C H H C C C C C C C C C C C C C C C C H H C C C C C C C C C C C C C C C C H H C C C C C C C C C C C C C C C C H H", "substrate_atoms": 32, "positions_from_the_learned_potential_A": [[2.78, 0.02, 6.82], [1.17, 4.06, 7.01], [4.4, 1.51, 7.01], [2.78, 2.78, 8.43], [5.56, 5.56, 8.49], [4.18, 4.2, 9.92], [1.37, 1.36, 9.92], [5.56, 2.78, 11.26], [2.78, 5.56, 11.26], [4.14, 1.42, 12.61], [1.42, 4.14, 12.61], [5.56, 5.56, 14.05], [2.78, 2.78, 14.05], [1.42, 1.42, 15.49], [4.14, 4.14, 15.49], [2.78, 5.56, 16.83], [5.56, 2.78, 16.83], [1.36, 4.2, 18.18], [4.2, 1.36, 18.18], [2.78, 2.78, 19.62], [5.56, 5.56, 19.62], [4.2, 4.2, 21.06], [1.36, 1.36, 21.06], [5.56, 2.78, 22.42], [2.79, 0.01, 22.42], [4.15, 1.43, 23.76], [1.41, 4.15, 23.74], [5.56, 5.55, 25.23], [2.77, 2.8, 25.21], [1.52, 1.34, 26.6], [4.11, 4.15, 26.64], [5.29, 2.36, 27.77], [2.05, 3.41, 42.55], [1.35, 4.45, 41.72], [0.24, 3.89, 40.81], [0.8, 2.78, 39.93], [1.92, 3.34, 39.04], [1.36, 4.45, 38.15], [0.25, 3.9, 37.26], [0.8, 2.78, 36.36], [1.92, 3.34, 35.47], [1.36, 4.45, 34.58], [0.25, 3.9, 33.69], [0.8, 2.79, 32.81], [1.92, 3.31, 31.94], [1.36, 4.44, 31.13], [0.31, 3.95, 30.11], [1.23, 2.99, 29.38], [2.95, 3.85, 42.8], [1.71, 3.23, 43.58], [3.16, 1.18, 42.55], [2.47, 2.23, 41.72], [1.36, 1.67, 40.81], [1.92, 0.56, 39.93], [3.03, 1.11, 39.04], [2.47, 2.23, 38.15], [1.36, 1.67, 37.26], [1.92, 0.56, 36.36], [3.03, 1.11, 35.47], [2.47, 2.23, 34.58], [1.36, 1.67, 33.69], [1.92, 0.56, 32.81], [3.04, 1.08, 31.9], [2.5, 2.14, 31.04], [1.36, 1.67, 30.13], [1.43, 0.32, 29.43], [4.06, 1.63, 42.8], [2.82, 1.01, 43.58], [5.38, 2.29, 42.55], [4.69, 3.34, 41.72], [3.58, 2.78, 40.81], [4.14, 1.67, 39.93], [5.25, 2.23, 39.04], [4.7, 3.34, 38.15], [3.58, 2.78, 37.26], [4.14, 1.67, 36.36], [5.25, 2.23, 35.47], [4.7, 3.34, 34.58], [3.58, 2.78, 33.69], [4.14, 1.67, 32.79], [5.23, 2.26, 31.9], [4.7, 3.37, 30.94], [3.53, 2.72, 30.04], [4.28, 1.75, 29.21], [0.72, 2.74, 42.8], [5.04, 2.12, 43.58], [0.93, 0.07, 42.55], [0.24, 1.11, 41.72], [4.69, 0.56, 40.81], [5.25, 5.01, 39.93], [0.8, 0.0, 39.04], [0.25, 1.11, 38.15], [4.7, 0.56, 37.26], [5.25, 5.01, 36.36], [0.8, 0.0, 35.47], [0.25, 1.11, 34.58], [4.7, 0.56, 33.69], [5.24, 5.02, 32.79], [0.8, 0.02, 31.94], [0.23, 1.2, 31.06], [4.71, 0.62, 30.04], [0.18, 5.27, 29.42], [1.84, 0.52, 42.8], [0.59, 5.46, 43.58], [4.27, 4.52, 42.55], [3.58, 0.0, 41.72], [2.47, 5.01, 40.81], [3.03, 3.9, 39.93], [4.14, 4.45, 39.04], [3.58, 0.0, 38.15], [2.47, 5.01, 37.26], [3.03, 3.9, 36.36], [4.14, 4.45, 35.47], [3.58, 0.0, 34.58], [2.47, 5.01, 33.69], [3.04, 3.89, 32.79], [4.14, 4.46, 31.85], [3.58, 5.54, 30.92], [2.4, 4.95, 30.08], [2.51, 3.62, 29.39], [5.17, 4.96, 42.8], [3.93, 4.35, 43.58]], "relaxed_positions_A": [[2.78, 0.02, 6.82], [1.17, 4.06, 7.01], [4.4, 1.51, 7.01], [2.78, 2.78, 8.43], [5.56, 5.56, 8.49], [4.18, 4.2, 9.92], [1.37, 1.36, 9.92], [5.56, 2.78, 11.26], [2.78, 5.56, 11.26], [4.14, 1.42, 12.61], [1.42, 4.14, 12.61], [5.56, 5.56, 14.05], [2.78, 2.78, 14.05], [1.42, 1.42, 15.49], [4.14, 4.14, 15.49], [2.78, 5.56, 16.83], [5.56, 2.78, 16.83], [1.36, 4.2, 18.18], [4.2, 1.36, 18.18], [2.78, 2.78, 19.62], [5.56, 5.56, 19.62], [4.2, 4.2, 21.06], [1.36, 1.36, 21.06], [5.56, 2.77, 22.39], [2.78, 0.0, 22.42], [4.15, 1.43, 23.75], [1.39, 4.14, 23.74], [5.52, 5.54, 25.22], [2.76, 2.79, 25.19], [1.56, 1.26, 26.56], [4.02, 4.18, 26.68], [5.42, 2.48, 27.67], [2.05, 3.43, 42.37], [1.36, 4.48, 41.54], [0.25, 3.92, 40.64], [0.81, 2.81, 39.75], [1.92, 3.36, 38.86], [1.36, 4.48, 37.97], [0.25, 3.92, 37.08], [0.81, 2.81, 36.19], [1.92, 3.37, 35.29], [1.36, 4.48, 34.4], [0.25, 3.92, 33.51], [0.8, 2.81, 32.63], [1.93, 3.34, 31.76], [1.37, 4.47, 30.95], [0.33, 3.97, 29.94], [1.2, 3.0, 29.15], [2.95, 3.88, 42.62], [1.71, 3.26, 43.4], [3.16, 1.21, 42.37], [2.47, 2.25, 41.54], [1.36, 1.7, 40.64], [1.92, 0.58, 39.75], [3.03, 1.14, 38.86], [2.47, 2.25, 37.97], [1.36, 1.7, 37.08], [1.92, 0.58, 36.19], [3.03, 1.14, 35.29], [2.47, 2.25, 34.4], [1.36, 1.7, 33.51], [1.92, 0.59, 32.62], [3.05, 1.11, 31.71], [2.49, 2.18, 30.85], [1.35, 1.7, 29.94], [1.43, 0.35, 29.23], [4.06, 1.65, 42.62], [2.82, 1.04, 43.4], [5.39, 2.32, 42.37], [4.69, 3.36, 41.54], [3.58, 2.81, 40.64], [4.14, 1.7, 39.75], [5.25, 2.25, 38.86], [4.7, 3.37, 37.97], [3.59, 2.81, 37.08], [4.14, 1.7, 36.19], [5.25, 2.25, 35.29], [4.7, 3.37, 34.4], [3.59, 2.81, 33.51], [4.14, 1.69, 32.61], [5.24, 2.29, 31.72], [4.71, 3.39, 30.75], [3.54, 2.76, 29.85], [4.27, 1.77, 29.02], [0.73, 2.77, 42.62], [5.05, 2.15, 43.4], [0.94, 0.09, 42.37], [0.24, 1.14, 41.54], [4.7, 0.58, 40.64], [5.25, 5.03, 39.75], [0.81, 0.03, 38.86], [0.25, 1.14, 37.97], [4.7, 0.58, 37.08], [5.25, 5.03, 36.19], [0.81, 0.03, 35.29], [0.25, 1.14, 34.4], [4.7, 0.58, 33.51], [5.25, 5.04, 32.61], [0.8, 0.05, 31.76], [0.23, 1.22, 30.87], [4.71, 0.64, 29.86], [0.18, 5.29, 29.24], [1.84, 0.54, 42.62], [0.6, 5.48, 43.4], [4.27, 4.54, 42.37], [3.58, 0.03, 41.54], [2.47, 5.03, 40.64], [3.03, 3.92, 39.75], [4.14, 4.48, 38.86], [3.59, 0.03, 37.97], [2.47, 5.03, 37.08], [3.03, 3.92, 36.19], [4.14, 4.48, 35.29], [3.59, 0.03, 34.4], [2.47, 5.03, 33.51], [3.04, 3.92, 32.61], [4.14, 4.48, 31.67], [3.58, 5.57, 30.74], [2.41, 4.98, 29.9], [2.53, 3.66, 29.18], [5.18, 4.99, 42.62], [3.93, 4.37, 43.4]], "largest_force_eV_per_A": 0.243}, "spins_of_the_dangling_bonds": ["from a start with 2 µB on any atom with only two neighbours, and in our DFT code's spheres, the 5 atoms with dangling bonds on C's joining face keep 0.18 to 0.63 µB, of both signs, when it's bare, and 0.01 to 0.16 µB, of both signs, in the joined cell, which started with parallel spins", "spin on the dangling bonds of its joining face lowers C's bare slab by 0.17 J/m², once it's relaxed again", "starting the dangling bonds with spin lowers the joined cell by 0.03 J/m²"], "notes_on_the_results": {"warnings": ["Cu₂ZnGeSe₄'s bare levels, and so the dipole, are those of its partly filled plane, and may be far from a real surface's. So may the line-up, where the crystals hardly bond.", "Alone, the slab of C has states deep in its gap, as a face that isn't fully reconstructed does. Its bare levels, the dipole and the work may therefore be far from a real surface's, and so may the line-up where the crystals hardly bond.", "The joined cell has next to no gap in r²SCAN, so the offsets depend on how the states there are filled.", "The dangling bonds' spins were started only in the collinear ways that the method names, on structures that were found without them. r²SCAN often favours magnetism too much, and the real face may have none.", "The bare face of C has an atom with only two neighbours. Such an atom's two spins can lie parallel or paired at nearly the same energy, with quite different levels.", "The comparison with measurements had no search of the whole zone, and took every spin–orbit shift from r²SCAN, so it doesn't test how the edges of Cu₂ZnGeSe₄ are found here."], "why_null": "Values of work_of_separation_J_per_m2 that aren't known to be sound are left out."}, "run_times": ["structure search with the learned potential PET-MAD and D3 (122 atoms): 575 s on 16 vCPUs (AMD EPYC).", "r²SCAN+rVV10 potentials and edges of a bulk crystal in our DFT code, 2 runs (2 to 8 atoms): 7 to 9 s each on 16 vCPUs (AMD EPYC, Intel Xeon).", "HSE06 band edges of a bulk crystal in our DFT code, 2 runs (2 to 8 atoms): 4 to 12 s each on 16 vCPUs (AMD EPYC).", "r²SCAN+rVV10 relaxation of a slab in our DFT code, 3 runs (32 to 122 atoms): 53 to 1,321 s each on 16 vCPUs (Intel Xeon).", "r²SCAN+rVV10 single point of a slab in our DFT code, 3 runs (32 to 122 atoms): 17 to 156 s each on 16 vCPUs (AMD EPYC, Intel Xeon).", "r²SCAN+rVV10 single point of a slab, from further starts of its spins, in our DFT code, 6 runs (90 to 122 atoms): 43 to 466 s each on 16 vCPUs (AMD EPYC, Intel Xeon).", "r²SCAN+rVV10 relaxation of a slab, from further starts of its spins, in our DFT code, 5 runs (90 atoms): 309 to 1,726 s each on 16 vCPUs (AMD EPYC, Intel Xeon).", "HSE06 band edges of Cu₂ZnGeSe₄, at listed points and over the zone, in our DFT code (8 atoms): 16 s on 16 vCPUs (AMD EPYC).", "HSE06 band edges of Cu₂ZnGeSe₄ over the zone, without and with spin–orbit coupling, each started from r²SCAN, in our DFT code (8 atoms): 147 s on 16 vCPUs (Intel Xeon).", "HSE06 band edges of C, at listed points and over the zone, in our DFT code (2 atoms): 6 s on 16 vCPUs (AMD EPYC)."]}